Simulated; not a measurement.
{"series": "Adsorption of RuCp2 on hydroxylated Al₂O₃", "what_changes": "its form and face", "about": "These values are gathered from the members' own records, and the series may have further members that aren't given here. A pair of members is compared in the methods that have both. The methods disagree on it if two put it in opposite orders, each by more than any stated margin, and it's otherwise too close to tell if one is within that margin. Signs are counted likewise. A percentage is null where the mean size is within the margin. Agreement between methods doesn't show that they're right.", "quantities": [{"quantity": "adsorption energy, in eV", "methods_and_checks": ["Plane-wave PAW DFT, with one adsorbate in a periodic slab's cell. A learned potential proposed the poses, r²SCAN+rVV10 relaxed the best, and the other functionals took its lowest structure, which they relaxed again on metals and left as it was elsewhere, so another form may be lower in them. Each value is for the lowest structure found in which the adsorbate stays whole, counted from the clean slab and the free adsorbate, and is negative for binding. A member that reacted in every start, or in effect in its lowest structure, is missing. Reactions weren't searched for and no barrier was calculated, so a member with no remark on a lower product may be only metastable too. Members can also differ in their cell, as each one's coverage shows, and unlike surfaces in their slab's thickness and in how fully they're ended."], "members": [{"member": "hydroxylated α-Al₂O₃(0001), with 15.3 bridging OH per nm²", "note": "0.7 per nm²; no bond to the surface; its class is unchecked against measurements", "r²SCAN+rVV10": -0.83, "rev-vdW-DF2": -0.7, "RPBE-D3": -0.87, "HSE06-D3": -0.92, "ωB97M-V": -0.9}, {"member": "hydroxylated α-Al₂O₃(1-102), with 4.1 terminal OH and 4.1 bridging OH per nm²", "note": "0.8 per nm²; no bond to the surface; counted from a metastable form of the clean slab; its class is unchecked against measurements", "r²SCAN+rVV10": -0.81, "rev-vdW-DF2": -0.7, "RPBE-D3": -0.85, "HSE06-D3": -0.9, "ωB97M-V": -0.84}, {"member": "amorphous Al₂O₃ with 7.2 OH per nm²", "note": "0.9 per nm²; no bond to the surface; counted from a metastable form of the clean slab; its class is unchecked against measurements", "r²SCAN+rVV10": -0.87, "rev-vdW-DF2": -0.75, "RPBE-D3": -0.87, "HSE06-D3": -0.97, "ωB97M-V": -0.94}], "agreement": {"margin": 0.05, "all methods": {"on_each_member's_sign": {"agree": 3, "disagree": 0}, "on_each_pair's_order": {"agree": 0, "disagree": 0, "too_close_to_tell": 3}}, "rev-vdW-DF2 against r²SCAN+rVV10": {"on_each_member's_sign": {"agree": 3, "disagree": 0}, "on_each_pair's_order": {"agree": 0, "disagree": 0, "too_close_to_tell": 3}, "mean_difference": 0.12, "mean_absolute_difference_as_percent_of_the_mean_size": 14.3, "mean_absolute_difference_in_changes_between_members_as_percent_of_their_mean_size": null}, "RPBE-D3 against r²SCAN+rVV10": {"on_each_member's_sign": {"agree": 3, "disagree": 0}, "on_each_pair's_order": {"agree": 0, "disagree": 0, "too_close_to_tell": 3}, "mean_difference": -0.0267, "mean_absolute_difference_as_percent_of_the_mean_size": 3.2, "mean_absolute_difference_in_changes_between_members_as_percent_of_their_mean_size": null}, "HSE06-D3 against r²SCAN+rVV10": {"on_each_member's_sign": {"agree": 3, "disagree": 0}, "on_each_pair's_order": {"agree": 1, "disagree": 0, "too_close_to_tell": 2}, "mean_difference": -0.0933, "mean_absolute_difference_as_percent_of_the_mean_size": 11.2, "mean_absolute_difference_in_changes_between_members_as_percent_of_their_mean_size": null}, "ωB97M-V against r²SCAN+rVV10": {"on_each_member's_sign": {"agree": 3, "disagree": 0}, "on_each_pair's_order": {"agree": 1, "disagree": 0, "too_close_to_tell": 2}, "mean_difference": -0.0567, "mean_absolute_difference_as_percent_of_the_mean_size": 6.8, "mean_absolute_difference_in_changes_between_members_as_percent_of_their_mean_size": null}}}]}